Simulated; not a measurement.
{"material": "Pmn2₁ WTe₂(001) on F-43m AlP(110)", "family": "metals on semiconductors and insulators", "design": {"substrate": "AlP", "film": "WTe2", "fit": 1}, "method": "One abrupt interface between two stoichiometric slabs in vacuum, at 0 K, with the film strained to the substrate. Indices are on the axes of each space group's standard setting. Each crystal was relaxed beforehand in r²SCAN+rVV10 in VASP. The learned potential PET-MAD ranked its faces and endings, and with D3 chose the arrangement, and but for magnetic metals and some other magnets set the film's thinning and inner displacements and each slab's far face, which DFT holds as they are. r²SCAN+rVV10 in our DFT code (PAW, 480 eV, dipole correction) relaxed up to 6 Å on each side of the interface, and the same atoms of each slab alone, for up to three pairs of endings. The values are those of the pair with the highest work of separation less the cost of its two cuts, which is the potential's less what the bare slabs gain in DFT. Band edges are those of the unstrained bulk crystals in HSE06, plus any spin–orbit shift from r²SCAN in VASP, lined up by the atoms' potentials in each slab's middle, and followed to the interface along any field there.", "check_against_measurements": {"summary": "The barriers were compared with published measurements on 249 pairs, whatever face was measured and with a pair's two barriers related by its measured gap, and were 0.45 eV off for electrons and 0.53 for holes (root mean square), with the largest misses on wide gaps. Their differences between two substrates under one metal beat predicting none, though for electrons only narrowly without the gaps of over 5 eV, but those between two metals on one substrate didn't: they were 0.44 eV off against 0.38, though 70% of those measured at 0.2 eV or more had the right sign. The works were compared with those of 62 pairs, mostly from liquid drops on ceramics or glass and then raised by 28% (the median by which the solid metals' calculated surface energies exceed their liquids' measured surface tensions), and were 0.76 J/m² too high on average, most of all on nitrides, SiC and diamond, and their differences were worse than predicting none (1.04 against 0.54 J/m²). The dipole is unchecked. Where two metals' barriers were calculated to differ by 0.65 eV or more, the measured difference was typically a third of that, so a ranking of metals is the calculation's, and may not hold in real contacts. The 25 electron barriers that were calculated at 0.6 eV or less, with 1.5 eV or more for holes, were 0.5 eV too low on average. About a fifth of the library was added after this comparison: most of its magnets, ordered alloys and semimetals, every crystal of over 24 atoms, and those with Pr, Nd or a noble gas. Eleven electron barriers with those metals, seven of them Cr's, were then 0.77 eV off, or 0.43 without Cr on BN, which was 2.2 eV too low. Three more were stopped unfinished.", "properties": {"electron barrier": {"bar": "missed, with an error in a change of substrate of 0.63 eV, against a bar of 0.40 and 1.31 for predicting no change", "least_change_taken_as_resolved": "0.65 eV"}, "hole barrier": {"bar": "missed, with an error in a change of substrate of 0.80 eV, against a bar of 0.40 and 1.71 for predicting no change", "least_change_taken_as_resolved": "0.8 eV"}}, "failed": {"a barrier's change between two metals on one substrate": "an error of 0.44 eV, against a bar of 0.40 and 0.38 for predicting no change", "work of separation": "an error in a change of 1.04 J/m², against a bar of 0.45 and 0.54 for predicting no change"}}, "known_limit": "Against measurements of liquid metals on crystals with a gap, this method's works of separation did worse than predicting no change. They are those of ideal, clean faces, and can be many times the measured ones, above all on diamond, SiC and nitrides. Our DFT code often warns that a k-mesh, which is shifted off Γ, lacks the crystal's symmetry. For 107 bulk crystals with that warning, the HSE06 gaps were within 0.1 eV of VASP's. Its effect on the slabs is untested.", "warnings": ["Nothing tests how far the two crystals would react in time, or whether this interface could be grown. Other faces, endings or oxygen contents can give very different values."], "caution": "Some of these results are doubtful; see the notes after them.", "substrate": {"formula": "AlP", "space_group": "F-43m", "lattice_lengths_A": [5.464, 5.464, 5.464], "face": "(110)", "cells_in_the_ending": 1, "outer_planes_before_relaxing": "AlP, AlP at 1.9 Å", "on_the_relaxed_bare_face": "each element's outermost atom lies at a depth of 0.0 Å for P and 0.6 Å for Al", "hse06_gap_eV": 2.27, "r2scan_rvv10_gap_without_spin_orbit_coupling_eV": 1.86, "spin_orbit_coupling_included": false, "bare_ionisation_energy_eV": 6.29, "bare_electron_affinity_eV": 4.03}, "film": {"formula": "WTe2", "space_group": "Pmn2_1", "lattice_lengths_A": [3.497, 6.279, 14.387], "face": "(001)", "cells_in_the_ending": 1, "outer_planes_before_relaxing": "Te, Te at 0.6 Å, W₂ at 2.1 Å", "on_the_relaxed_bare_face": "each element's outermost atom lies at a depth of 0.0 Å for Te and 2.0 Å for W", "note": "The lattice lengths are the unstrained crystal's, and the bare levels the strained film's.", "bare_work_function_eV": 4.37}, "fit": "6 cells of WTe₂(001) on 6 of AlP(110), with [100] along [1-1-2], in 126.6 Å² and 192 atoms; the film is strained by +0.5% and −4.3% in the plane and +2.9% along its normal", "values": {"electron_barrier_eV": 0.54, "hole_barrier_eV": 1.73, "work_of_separation_J_per_m2": 0.25, "shortest_distance_across_A": 3.57, "interface_dipole_eV": -0.19}, "standard_errors": {}, "definitions": {"electron_barrier_eV": "The substrate's conduction edge less the Fermi level.", "hole_barrier_eV": "The Fermi level less the substrate's valence edge.", "work_of_separation_J_per_m2": "The energy to part the interface into two relaxed slabs, with the film still strained.", "shortest_distance_across_A": "The shortest distance between an atom of the substrate and one of the film.", "interface_dipole_eV": "How far joining raises the film's levels against the substrate's, from where a common vacuum level puts them."}, "search": ["the learned potential PET-MAD, with D3's dispersion, relaxed 32 placings, and has a work of separation of 0.27 J/m² for this one", "AlP ends, before relaxing and in one cell of its face, in AlP, AlP at 1.9 Å", "WTe₂ ends, before relaxing and in one cell of its face, in Te, Te at 0.6 Å, W₂ at 2.1 Å"], "other_endings": [], "bonding": "shortest distance across 3.57 Å (Te–P, the film's atom first); contacts within 1.17 times their covalent radii and 0.7 Å of both atoms' shortest: none", "structure": {"cell_A": [[3.863, 5.464, 0.0], [-15.453, 10.927, 0.0], [0.0, 0.0, 46.08]], "symbols": "Al P Al P Al P Al P Al P Al P Al P Al P Al P Al P Al P Al P Al P Al P Al P Al P Al P Al P Al P Al P Al P Al P Al P Al P Al P Al P Al P Al P Al P Al P Al P Al P Al P Al P Al P Al P Al P Al P Al P Al P Al P Al P Al P Al P Al P Al P Al P Al P Al P Al P Al P Al P Al P Al P Al P Al P Al P Al P Al P Al P Te Te W W Te Te Te Te W W Te Te Te Te W W Te Te Te Te W W Te Te Te Te W W Te Te Te Te W W Te Te Te Te W W Te Te Te Te W W Te Te Te Te W W Te Te Te Te W W Te Te Te Te W W Te Te Te Te W W Te Te", "substrate_atoms": 120, "positions_from_the_learned_potential_A": [[-9.66, 13.25, 7.46], [-11.6, 12.15, 6.86], [-11.59, 10.93, 8.88], [-9.66, 15.03, 8.97], [-9.66, 13.64, 10.91], [-11.59, 12.27, 10.87], [-11.59, 10.93, 12.82], [-9.66, 15.02, 12.82], [-9.66, 13.66, 14.75], [-11.59, 12.29, 14.75], [-11.59, 10.93, 16.68], [-13.52, 9.56, 16.68], [-9.66, 13.66, 18.61], [-11.59, 12.29, 18.61], [-11.59, 10.91, 20.51], [-9.66, 15.01, 20.55], [-9.67, 13.67, 22.53], [-11.6, 12.29, 22.46], [-11.6, 10.53, 23.96], [-9.68, 14.89, 24.54], [-5.8, 7.79, 7.46], [-7.73, 6.69, 6.86], [-7.73, 5.47, 8.88], [-5.8, 9.56, 8.97], [-5.79, 8.18, 10.91], [-7.73, 6.81, 10.87], [-3.86, 10.93, 12.82], [-5.8, 9.56, 12.82], [-5.8, 8.2, 14.75], [-7.73, 6.83, 14.75], [-3.86, 10.93, 16.68], [-5.8, 9.56, 16.68], [-5.8, 8.2, 18.61], [-7.73, 6.83, 18.61], [-3.86, 10.92, 20.52], [-5.79, 9.55, 20.56], [-5.8, 8.21, 22.54], [-7.73, 6.84, 22.47], [-3.85, 10.54, 23.98], [-5.81, 9.46, 24.56], [-9.66, 7.79, 7.46], [-7.73, 12.15, 6.86], [-7.73, 10.93, 8.88], [-9.66, 9.56, 8.97], [-9.66, 8.18, 10.91], [-7.73, 12.27, 10.87], [-7.73, 10.93, 12.82], [-9.66, 9.56, 12.82], [-9.66, 8.2, 14.75], [-7.73, 12.29, 14.75], [-7.73, 10.93, 16.68], [-9.66, 9.56, 16.68], [-9.66, 8.2, 18.61], [-7.73, 12.29, 18.61], [-7.73, 10.91, 20.52], [-9.66, 9.54, 20.56], [-9.66, 8.2, 22.55], [-7.74, 12.31, 22.46], [-7.75, 10.54, 23.96], [-9.67, 9.42, 24.58], [-1.94, 7.79, 7.46], [-3.87, 6.69, 6.86], [-3.86, 5.47, 8.88], [-1.93, 9.56, 8.97], [-1.93, 8.18, 10.91], [-3.86, 6.81, 10.87], [-3.86, 5.46, 12.82], [-5.8, 4.1, 12.82], [-1.93, 8.2, 14.75], [-3.86, 6.83, 14.75], [-3.86, 5.46, 16.68], [-5.8, 4.1, 16.68], [-1.93, 8.2, 18.61], [-3.86, 6.83, 18.61], [-3.87, 5.45, 20.52], [-1.93, 9.54, 20.56], [-1.93, 8.19, 22.53], [-3.87, 6.83, 22.47], [-3.87, 5.07, 23.97], [-1.93, 9.4, 24.56], [-13.53, 13.25, 7.46], [-0.0, 1.22, 6.86], [-0.0, 0.0, 8.88], [1.93, 4.1, 8.97], [-13.52, 13.64, 10.91], [0.0, 1.34, 10.87], [0.0, 0.0, 12.82], [1.93, 4.1, 12.82], [1.93, 2.73, 14.75], [0.0, 1.37, 14.75], [0.0, 0.0, 16.68], [1.93, 4.1, 16.68], [1.93, 2.73, 18.61], [-0.0, 1.37, 18.61], [-11.59, 16.38, 20.51], [1.93, 4.08, 20.56], [1.93, 2.74, 22.54], [-0.01, 1.38, 22.45], [-11.6, 16.0, 23.95], [1.93, 3.96, 24.56], [-1.94, 2.33, 7.46], [-0.0, 6.69, 6.86], [-0.0, 5.47, 8.88], [-1.93, 4.1, 8.97], [-1.93, 2.72, 10.91], [0.0, 6.81, 10.87], [-0.0, 5.46, 12.82], [-1.93, 4.1, 12.82], [-1.93, 2.73, 14.75], [0.0, 6.83, 14.75], [-0.0, 5.46, 16.68], [-1.93, 4.1, 16.68], [-1.93, 2.73, 18.61], [0.0, 6.83, 18.61], [-0.0, 5.45, 20.51], [-1.94, 4.08, 20.56], [-1.94, 2.74, 22.54], [-0.0, 6.83, 22.46], [-0.0, 5.07, 23.96], [-1.94, 3.97, 24.56], [-8.14, 10.16, 39.22], [-4.61, 9.71, 38.64], [-6.62, 11.14, 37.22], [-9.43, 11.08, 37.02], [-6.3, 8.87, 35.62], [-7.91, 12.06, 35.02], [-4.78, 9.83, 31.91], [-8.3, 10.29, 31.32], [-6.29, 8.86, 29.9], [-3.48, 8.92, 29.71], [-6.62, 11.13, 28.3], [-4.99, 7.92, 27.72], [-2.99, 6.52, 39.22], [0.54, 6.07, 38.64], [-1.47, 7.5, 37.22], [-4.28, 7.44, 37.02], [-1.15, 5.22, 35.62], [-2.76, 8.42, 35.02], [0.37, 6.19, 31.88], [-3.16, 6.64, 31.3], [-1.15, 5.22, 29.88], [1.67, 5.27, 29.69], [-1.47, 7.49, 28.26], [0.14, 4.31, 27.7], [-13.3, 13.8, 39.22], [-9.76, 13.35, 38.64], [-11.77, 14.78, 37.22], [0.87, 3.8, 37.02], [-11.45, 12.51, 35.62], [2.39, 4.77, 35.02], [-9.94, 13.49, 31.9], [1.98, 3.0, 31.28], [-11.45, 12.51, 29.89], [-8.63, 12.56, 29.72], [-11.75, 14.78, 28.27], [-10.14, 11.6, 27.7], [-10.08, 7.43, 39.22], [-6.55, 6.98, 38.64], [-8.55, 8.41, 37.22], [-11.37, 8.35, 37.02], [-8.23, 6.14, 35.62], [-9.84, 9.33, 35.02], [-6.71, 7.11, 31.91], [-10.24, 7.56, 31.32], [-8.23, 6.14, 29.91], [-5.42, 6.17, 29.72], [-8.54, 8.41, 28.3], [-6.97, 5.23, 27.72], [-4.92, 3.79, 39.22], [-1.39, 3.34, 38.64], [-3.4, 4.76, 37.22], [-6.21, 4.71, 37.02], [-3.08, 2.49, 35.62], [-4.69, 5.68, 35.02], [-1.57, 3.45, 31.88], [-5.08, 3.89, 31.3], [-3.08, 2.48, 29.87], [-0.27, 2.53, 29.68], [-3.41, 4.76, 28.27], [-1.78, 1.55, 27.67], [-15.23, 11.07, 39.22], [-11.7, 10.62, 38.64], [-13.71, 12.05, 37.22], [-1.06, 1.07, 37.02], [-13.38, 9.78, 35.62], [0.46, 2.04, 35.02], [-11.87, 10.76, 31.9], [0.06, 0.27, 31.28], [-13.37, 9.78, 29.89], [-10.54, 9.85, 29.72], [-13.69, 12.04, 28.26], [-12.03, 8.84, 27.73]], "relaxed_positions_A": [[-9.66, 13.25, 7.46], [-11.6, 12.15, 6.86], [-11.59, 10.93, 8.88], [-9.66, 15.03, 8.97], [-9.66, 13.64, 10.91], [-11.59, 12.27, 10.87], [-11.59, 10.93, 12.82], [-9.66, 15.02, 12.82], [-9.66, 13.66, 14.75], [-11.59, 12.29, 14.75], [-11.59, 10.93, 16.68], [-13.52, 9.56, 16.68], [-9.66, 13.66, 18.61], [-11.59, 12.29, 18.61], [-11.59, 10.92, 20.53], [-9.66, 15.01, 20.56], [-9.67, 13.68, 22.55], [-11.59, 12.3, 22.47], [-11.6, 10.55, 23.99], [-9.67, 14.89, 24.57], [-5.8, 7.79, 7.46], [-7.73, 6.69, 6.86], [-7.73, 5.47, 8.88], [-5.8, 9.56, 8.97], [-5.79, 8.18, 10.91], [-7.73, 6.81, 10.87], [-3.86, 10.93, 12.82], [-5.8, 9.56, 12.82], [-5.8, 8.2, 14.75], [-7.73, 6.83, 14.75], [-3.86, 10.93, 16.68], [-5.8, 9.56, 16.68], [-5.8, 8.2, 18.61], [-7.73, 6.83, 18.61], [-3.86, 10.92, 20.53], [-5.79, 9.54, 20.56], [-5.79, 8.22, 22.56], [-7.72, 6.84, 22.47], [-3.86, 10.55, 24.01], [-5.81, 9.45, 24.57], [-9.66, 7.79, 7.46], [-7.73, 12.15, 6.86], [-7.73, 10.93, 8.88], [-9.66, 9.56, 8.97], [-9.66, 8.18, 10.91], [-7.73, 12.27, 10.87], [-7.73, 10.93, 12.82], [-9.66, 9.56, 12.82], [-9.66, 8.2, 14.75], [-7.73, 12.29, 14.75], [-7.73, 10.93, 16.68], [-9.66, 9.56, 16.68], [-9.66, 8.2, 18.61], [-7.73, 12.29, 18.61], [-7.73, 10.92, 20.53], [-9.66, 9.54, 20.57], [-9.66, 8.21, 22.56], [-7.74, 12.31, 22.47], [-7.75, 10.56, 24.01], [-9.67, 9.42, 24.58], [-1.94, 7.79, 7.46], [-3.87, 6.69, 6.86], [-3.86, 5.47, 8.88], [-1.93, 9.56, 8.97], [-1.93, 8.18, 10.91], [-3.86, 6.81, 10.87], [-3.86, 5.46, 12.82], [-5.8, 4.1, 12.82], [-1.93, 8.2, 14.75], [-3.86, 6.83, 14.75], [-3.86, 5.46, 16.68], [-5.8, 4.1, 16.68], [-1.93, 8.2, 18.61], [-3.86, 6.83, 18.61], [-3.87, 5.46, 20.53], [-1.93, 9.54, 20.56], [-1.93, 8.2, 22.54], [-3.87, 6.83, 22.48], [-3.86, 5.08, 24.02], [-1.93, 9.4, 24.57], [-13.53, 13.25, 7.46], [-0.0, 1.22, 6.86], [-0.0, 0.0, 8.88], [1.93, 4.1, 8.97], [-13.52, 13.64, 10.91], [0.0, 1.34, 10.87], [0.0, 0.0, 12.82], [1.93, 4.1, 12.82], [1.93, 2.73, 14.75], [0.0, 1.37, 14.75], [0.0, 0.0, 16.68], [1.93, 4.1, 16.68], [1.93, 2.73, 18.61], [0.0, 1.37, 18.61], [-11.59, 16.38, 20.53], [1.93, 4.08, 20.56], [1.93, 2.75, 22.55], [-0.0, 1.38, 22.47], [-11.6, 16.02, 24.0], [1.93, 3.95, 24.58], [-1.94, 2.33, 7.46], [-0.0, 6.69, 6.86], [-0.0, 5.47, 8.88], [-1.93, 4.1, 8.97], [-1.93, 2.72, 10.91], [0.0, 6.81, 10.87], [0.0, 5.46, 12.82], [-1.93, 4.1, 12.82], [-1.93, 2.73, 14.75], [0.0, 6.83, 14.75], [0.0, 5.46, 16.68], [-1.93, 4.1, 16.68], [-1.93, 2.73, 18.61], [0.0, 6.83, 18.61], [0.0, 5.45, 20.53], [-1.93, 4.08, 20.56], [-1.93, 2.75, 22.55], [0.01, 6.84, 22.47], [0.0, 5.08, 23.99], [-1.93, 3.96, 24.58], [-8.0, 10.05, 39.27], [-4.47, 9.6, 38.68], [-6.47, 11.03, 37.27], [-9.29, 10.97, 37.07], [-6.15, 8.76, 35.67], [-7.76, 11.95, 35.06], [-4.81, 9.86, 31.94], [-8.29, 10.28, 31.33], [-6.29, 8.86, 29.92], [-3.49, 8.92, 29.74], [-6.64, 11.15, 28.33], [-4.96, 7.9, 27.74], [-2.84, 6.41, 39.27], [0.69, 5.96, 38.68], [-1.32, 7.39, 37.27], [-4.14, 7.33, 37.07], [-1.0, 5.11, 35.67], [-2.61, 8.31, 35.06], [0.34, 6.21, 31.91], [-3.15, 6.63, 31.33], [-1.15, 5.22, 29.9], [1.66, 5.28, 29.72], [-1.49, 7.5, 28.3], [0.16, 4.3, 27.72], [-13.15, 13.69, 39.27], [-9.62, 13.24, 38.68], [-11.63, 14.67, 37.27], [1.02, 3.69, 37.07], [-11.3, 12.4, 35.67], [2.54, 4.66, 35.06], [-9.98, 13.52, 31.92], [2.0, 2.99, 31.3], [-11.45, 12.51, 29.9], [-8.64, 12.57, 29.74], [-11.78, 14.79, 28.3], [-10.12, 11.58, 27.72], [-9.93, 7.32, 39.27], [-6.4, 6.87, 38.68], [-8.41, 8.3, 37.27], [-11.22, 8.24, 37.07], [-8.08, 6.03, 35.67], [-9.7, 9.22, 35.06], [-6.74, 7.13, 31.94], [-10.24, 7.55, 31.34], [-8.23, 6.14, 29.94], [-5.43, 6.19, 29.75], [-8.56, 8.42, 28.33], [-6.94, 5.22, 27.75], [-4.78, 3.68, 39.27], [-1.25, 3.23, 38.68], [-3.26, 4.65, 37.27], [-6.07, 4.6, 37.07], [-2.93, 2.38, 35.67], [-4.55, 5.57, 35.06], [-1.6, 3.47, 31.9], [-5.07, 3.89, 31.32], [-3.08, 2.48, 29.89], [-0.28, 2.54, 29.71], [-3.44, 4.78, 28.32], [-1.76, 1.54, 27.69], [-15.08, 10.96, 39.27], [-11.55, 10.51, 38.68], [-13.56, 11.94, 37.27], [-0.92, 0.96, 37.07], [-13.23, 9.67, 35.67], [0.61, 1.93, 35.06], [-11.91, 10.78, 31.92], [0.07, 0.26, 31.3], [-13.38, 9.78, 29.9], [-10.56, 9.84, 29.74], [-13.72, 12.06, 28.29], [-12.02, 8.82, 27.74]], "largest_force_eV_per_A": 0.047}, "notes_on_the_results": {"warnings": ["WTe₂ has few states at its Fermi level, which its faces, strain or doping can therefore move, and it's calculated without spin–orbit coupling."]}, "run_times": ["structure search with the learned potential PET-MAD and D3 (192 atoms): 278 s on 16 vCPUs (Intel Xeon).", "r²SCAN+rVV10 potentials and edges of a bulk crystal in our DFT code (2 atoms): 12 s on 16 vCPUs (AMD EPYC).", "HSE06 band edges of a bulk crystal in our DFT code (2 atoms): 4 s on 16 vCPUs (AMD EPYC).", "r²SCAN+rVV10 relaxation of a slab in our DFT code, 3 runs (72 to 192 atoms): 66 to 657 s each on 16 vCPUs (AMD EPYC).", "r²SCAN+rVV10 single point of a slab in our DFT code (192 atoms): 847 s on 60 vCPUs (Intel Xeon).", "r²SCAN+rVV10 single point of a slab in our DFT code, 2 runs (72 to 120 atoms): 183 to 194 s each on 16 vCPUs (AMD EPYC)."]}